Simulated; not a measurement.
{"formula": "WPd6Cu", "space_group": "P4/mmm", "property": "Bader charges", "method": {"name": "r²SCAN, with Bader's analysis of the density", "program": "our DFT code", "known_error": "In our tests on over 100 crystals, our DFT code's and VASP's mean charges of an element differed by 0.01 e in the median, and by about 0.3 e at most, in perchlorates, where our DFT code's match a calculation with all the electrons."}, "notes": ["A Bader charge is not an oxidation state: in a salt it's usually smaller, and in an alloy it also counts how the atoms share the space.", "Our own script averages the atoms' charges, and gives any maximum of the density on a bond between two like atoms of a non-metal or metalloid to those atoms.", "Electrons between the atoms, as in an electride, count as an atom's unless the density has a maximum there.", "The values leave out spin–orbit coupling."], "caution": "The crystal's structure or ground state is in some doubt; see the notes after the results.", "structure": {"cell": {"a": 5.506, "c": 3.825}, "sites": [["W", "1a", 0, 0, 0], ["Pd", "2f", 0, 0.5, 0], ["Pd", "4k", 0.2457, 0.2457, 0.5], ["Cu", "1c", 0.5, 0.5, 0]], "relaxed_in": "r²SCAN", "starting_structure": "a guess, made by putting other elements into another crystal's structure, and relaxing or resizing it with learned potentials"}, "values": {"mean_charges_e": {"W": 1.19, "Pd": -0.24, "Cu": 0.25}, "mean_basin_volumes_Å3": {"W": 13.7, "Pd": 15.1, "Cu": 11.7}}, "ground_state": {"method": "r²SCAN", "program": "our DFT code", "energy_above_hull_meV_per_atom": 1, "magnetic_order": "none"}, "notes_on_the_results": {"notes": ["The remaining notes are on the crystal's structure and ground state.", "Learned potentials relaxed some other structures of this formula and put them higher, and DFT didn't calculate them, so one may still be lower."]}, "run_times": {"this_property": ["Our DFT code, r²SCAN single point with Bader charges (8 atoms, 784 k-points): 31 s on 4 vCPUs (AMD EPYC)."]}}